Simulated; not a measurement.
{"property": "nucleation of a metal on a surface: a small cluster, flat against heaped", "metal": "Mo", "atoms": 2, "substrate": "monolayer 1T-PtSe₂", "series": ["Mo clusters on monolayer 1T-PtSe₂, by the number of atoms", "Clusters of 2 atoms on monolayer 1T-PtSe₂, by the metal", "Clusters of 2 Mo atoms, by the substrate"], "slab": "It's one free-standing layer. Its cell has 48 atoms.", "method": "Plane-wave PAW DFT, with a dipole correction, a 2×2 k-mesh and 0.03 eV of Gaussian smearing, from which the energies are extrapolated to none. r²SCAN+rVV10 (cutoff 570 eV) chose the structures. PBEsol (420 eV) and rev-vdW-DF2 (420 eV) relaxed those again wherever they give a value, with no wider search. Each of these has its own lattice constant. HSE06+D3(BJ) (420 eV) gives single points on r²SCAN+rVV10's structures. In the DFT code each final energy had a search for lower electronic states with collinear spins, which doesn't try every magnetic order. There is no spin–orbit, zero-point or thermal term, and no vibrations were calculated. The free atom is in each method's lowest state, which needn't be the real atom's.", "search": "The learned potentials PET-MAD-S v1.6.0 and PET-OMat-S v1.0.0 (with D3) and a third one relaxed 350 random, grown and altered starts, and any that split or came within 4.3 Å of its periodic image was dropped. r²SCAN+rVV10 at 450 eV on a 1×1 k-mesh shifted off Γ began to relax 14 of their low structures, and went on with 7, of which 5 had the full settings. A potential also chose some of the relaxations' steps, but every structure here ends on DFT's own forces (at most 0.06 eV/Å, or 0.08 in the other relaxed methods).", "definitions": "A cluster is heaped if an atom sits on top of others, or stands over 1.2 Å above one and clearly further from the slab, so an upright one counts. Any other is called flat, and can be tilted, puckered or even three-dimensional. Either may be a saddle. One under which a bond of the slab has parted counts apart, as reacted. Reactions, alloying and defects weren't searched for. But for their difference, the energies are of the lower of flat and heaped, and a positive binding is a gain.", "known_errors": "This method missed our own marks against measurements. In r²SCAN+rVV10, dimers' binding on metals had a median error of 47% (0.09 eV; always guessing the measured median gives 34%), too strong in 6 of 14, with the right sign in 10 of 11 changes over 0.1 eV. Lone atoms' binding, nearly all on metals, had a median error of 26% (0.53 eV; always guessing the measured median gives 15%), too strong in 21 of 26, with the right sign in 48 of 62 changes over 0.1 eV. Whether the flat cluster of six is the lower gave the observed wetting in 50 of 59 pairs, and wrongly said 'wets' in 9 and 'does not wet' in 0, while guessing that metals alone are wetted gets 50. No nitride, silica or passivated face was among these. A search of twice the effort from another seed, on 25 random pairs of this sort, ended over 0.1 eV lower for 8 of 129 structures and as much higher for 1 (by at most 1.2 eV, or 11% of that one's binding against free atoms). It found 6 forms that the first hadn't, and missed 3. With a denser mesh (and a metal one layer thicker) or a wider sheet, the binding per atom of 12 clusters of four against free atoms moved by at most 0.09 eV (2%). Heaped less flat moved by at most 0.11 eV (10% of its mean size), but for one case whose new search missed the lowest heap, by 2.0 eV.", "doubts": ["Some of these results are doubtful; see the notes after them."], "energies_eV": {"heaped less flat, for the whole cluster (positive if flat is lower)": {"r²SCAN+rVV10": 0.38, "PBEsol": 0.54, "rev-vdW-DF2": 0.5, "HSE06+D3(BJ)": 0.48}, "binding per atom, against lone adatoms": {"r²SCAN+rVV10": 0.72, "PBEsol": 0.89, "rev-vdW-DF2": 0.93, "HSE06+D3(BJ)": 0.73}, "binding of the last atom, against a lone adatom": {"r²SCAN+rVV10": 1.44, "PBEsol": 1.78, "rev-vdW-DF2": 1.86, "HSE06+D3(BJ)": 1.45}, "energy per atom over the bulk metal": {"r²SCAN+rVV10": 3.64, "PBEsol": 3.71, "rev-vdW-DF2": 3.51}, "binding per atom, against free atoms": {"r²SCAN+rVV10": 2.35, "PBEsol": 3.4, "rev-vdW-DF2": 3.25, "HSE06+D3(BJ)": 2.43}}, "agreement_on_the_sign": {"heaped less flat, for the whole cluster (positive if flat is lower)": "all 4 methods agree", "binding per atom, against lone adatoms": "all 4 methods agree"}, "reacted_over_the_lowest_intact_in_r²SCAN+rVV10_eV": -3.51, "structures_in_r²SCAN+rVV10": {"surface_cell_ang": [[14.74, 0.0], [7.37, 12.76]], "flat": {"shape": "a line", "raised_atoms": 0, "distances_between_neighbours_ang": [2.07], "each_atom's_nearest_in_the_slab_ang": ["Se 2.58, Se 2.59", "Se 2.63"], "heights_over_the_clean_slab's_highest_atom_but_H_ang": [1.86, 2.42], "largest_move_of_a_slab_atom_but_H_ang": 0.12, "bader_charge_e": 0.79, "atoms'_Hirshfeld_moments_muB": [-1.7, 2.4], "moment_of_the_cell_muB": 0.1, "work_function_eV": 4.15, "binding_within_the_cluster_lifted_off_and_frozen_eV": 2.55, "binding_of_that_frozen_cluster_to_the_slab_eV": 2.16, "distance_to_its_periodic_image_ang": 13.1, "atoms_from_its_middle_ang": ["Mo -0.86 0.50 -0.28", "Mo 0.86 -0.50 0.28"], "nearest_slab_atoms_ang": ["Se 0.08 2.13 -2.05", "Se -1.81 -1.13 -2.05", "Se 1.89 -1.09 -2.06", "Pt -1.80 1.04 -3.40"]}, "heaped": {"shape": "a line", "raised_atoms": 1, "distances_between_neighbours_ang": [2.04], "each_atom's_nearest_in_the_slab_ang": ["Se 4.21", "Se 2.66, Se 2.66, Se 2.66, Pt 3.02"], "heights_over_the_clean_slab's_highest_atom_but_H_ang": [3.67, 1.63], "largest_move_of_a_slab_atom_but_H_ang": 0.06, "bader_charge_e": 0.69, "atoms'_Hirshfeld_moments_muB": [2.9, -1.5], "moment_of_the_cell_muB": 1.5, "work_function_eV": 4.03, "binding_within_the_cluster_lifted_off_and_frozen_eV": 2.58, "binding_of_that_frozen_cluster_to_the_slab_eV": 1.74, "distance_to_its_periodic_image_ang": 14.7, "atoms_from_its_middle_ang": ["Mo 0.00 0.00 1.02", "Mo 0.00 0.00 -1.02"], "nearest_slab_atoms_ang": ["Se -1.83 1.06 -2.62", "Se 0.00 -2.12 -2.62", "Se 1.84 1.06 -2.62", "Pt 0.01 0.00 -4.04"]}, "reacted": {"shape": "a line", "distances_between_neighbours_ang": [2.35], "each_atom's_nearest_in_the_slab_ang": ["Se 2.42, Pt 2.55, Se 2.56, Pt 2.66, Se 2.73", "Se 2.41, Pt 2.55, Se 2.56, Pt 2.67, Se 2.75"], "heights_over_the_clean_slab's_highest_atom_but_H_ang": [0.34, 0.36], "slab_bonds_parted": {"Pt–Se": 3}, "largest_move_of_a_slab_atom_but_H_ang": 2.23, "bader_charge_e": 2.02, "atoms'_Hirshfeld_moments_muB": [0.7, -0.6], "moment_of_the_cell_muB": 0.0, "highest_filled_and_lowest_empty_level_on_the_mesh_from_the_vacuum_eV": [-4.79, -4.51], "distance_to_its_periodic_image_ang": 12.4, "atoms_from_its_middle_ang": ["Mo -0.60 1.01 -0.01", "Mo 0.60 -1.01 0.01"], "nearest_slab_atoms_ang": ["Se 0.85 0.50 1.86", "Pt 2.50 -0.78 -1.67", "Pt 0.58 2.54 -1.68", "Se -1.16 -2.85 -0.20", "Se -3.07 0.37 -0.22", "Pt -1.39 -0.83 -1.75", "Se -1.24 3.65 -0.30", "Se 2.56 -2.92 -0.31", "Se -1.25 1.40 -2.95", "Se 0.61 -1.80 -2.96", "Pt -3.08 2.50 -1.62", "Pt 0.64 -3.93 -1.63"]}}, "states_in_HSE06+D3(BJ)": {"flat": {"moment_of_the_cell_muB": 0.0, "highest_filled_and_lowest_empty_level_on_the_mesh_from_the_vacuum_eV": [-4.15, -3.87]}, "heaped": {"moment_of_the_cell_muB": 0.0, "highest_filled_and_lowest_empty_level_on_the_mesh_from_the_vacuum_eV": [-4.07, -4.0]}, "clean slab": {"band_edges_from_the_vacuum_on_a_3x3_mesh_through_Gamma_eV": [-6.08, -4.12]}, "D3's_part_of_heaped_less_flat_which_can_jump_with_coordination_eV": 0.17}, "lone_adatom": {"binding_against_the_free_atom_eV": {"r²SCAN+rVV10": 1.63, "PBEsol": 2.51, "rev-vdW-DF2": 2.32, "HSE06+D3(BJ)": 1.71}, "in_r²SCAN+rVV10": {"each_atom's_nearest_in_the_slab_ang": ["Se 2.58, Se 2.58, Se 2.58, Pt 2.91"], "heights_over_the_clean_slab's_highest_atom_but_H_ang": [1.51], "largest_move_of_a_slab_atom_but_H_ang": 0.08, "bader_charge_e": 0.76, "atoms'_Hirshfeld_moments_muB": [3.8], "moment_of_the_cell_muB": 4.5, "work_function_eV": 4.24}}, "free_atom's_unpaired_electrons": {"r²SCAN+rVV10": 6.0, "PBEsol": 6.0, "rev-vdW-DF2": 6.0, "HSE06+D3(BJ)": 6.0}, "bulk_metal_cohesive_energy_eV": {"r²SCAN+rVV10": 5.99, "PBEsol": 7.12, "rev-vdW-DF2": 6.76}, "clean_slab_in_r²SCAN+rVV10": {"band_edges_from_the_vacuum_on_a_3x3_mesh_through_Gamma_eV": [-5.95, -4.36]}, "notes_on_the_results": {"doubts": ["With 1 and 2 Mo a reacted structure lies lower in r²SCAN+rVV10, so the intact ones that the energies use are only metastable.", "The program questioned the state or energy of the lone adatom in PBEsol (reoriented_spins) and the lone adatom in HSE06+D3(BJ) (excitonic_instability)."]}, "run_times": ["relaxations with a learned potential, and not DFT, 6 runs (49 to 50 atoms): 1 to 12 s each on one shared H100.", "search for a cluster's structures on the learned potential PET-MAD-S v1.6.0, 2 runs (49 to 50 atoms): 125 to 233 s each on 8 vCPUs (AMD EPYC).", "search for a cluster's structures on the learned potential PET-OMat-S v1.0.0, 2 runs (49 to 50 atoms): 112 to 303 s each on 8 vCPUs (AMD EPYC).", "r²SCAN+rVV10 points of a first look at a cluster, in the DFT code, 8 runs (49 to 50 atoms): 283 to 698 s each on 8 vCPUs (AMD EPYC, AMD EPYC 9755, Intel Xeon).", "r²SCAN+rVV10 points of a first look at a cluster (first steps chosen on PET-MAD-S v1.6.0, corrected to them), in the DFT code, 7 runs (49 to 50 atoms): 232 to 1,074 s each on 8 vCPUs (AMD EPYC, Intel Xeon).", "r²SCAN+rVV10 points of a first look at a cluster (first steps chosen on PET-OMat-S v1.0.0, corrected to them), in the DFT code, 6 runs (49 to 50 atoms): 474 to 1,026 s each on 8 vCPUs (AMD EPYC, Intel Xeon).", "r²SCAN+rVV10 points that relax a cluster (first steps chosen on PET-MAD-S v1.6.0, corrected to them), in the DFT code, 4 runs (49 to 50 atoms): 212 to 331 s each on 8 vCPUs (AMD EPYC, Intel Xeon).", "r²SCAN+rVV10 points that relax a cluster, in the DFT code, 5 runs (49 to 50 atoms): 103 to 644 s each on 8 vCPUs (AMD EPYC, Intel Xeon).", "r²SCAN+rVV10 points that relax a cluster (first steps chosen on PET-OMat-S v1.0.0, corrected to them), in the DFT code, 3 runs (49 to 50 atoms): 74 to 340 s each on 8 vCPUs (AMD EPYC, Intel Xeon).", "r²SCAN+rVV10 points that relax a cluster, with the search for lower states (first steps chosen on PET-MAD-S v1.6.0, corrected to them), in the DFT code, 3 runs (49 to 50 atoms): 1,099 to 1,473 s each on 16 vCPUs (AMD EPYC 9755, Intel Xeon).", "r²SCAN+rVV10 points that relax a cluster, with the search for lower states, in the DFT code, 4 runs (49 to 50 atoms): 887 to 1,608 s each on 16 vCPUs (Intel Xeon, Intel Xeon 6975P-C).", "r²SCAN+rVV10 points that relax a cluster, with the search for lower states (first steps chosen on PET-OMat-S v1.0.0, corrected to them), in the DFT code (50 atoms): 2,049 s on 16 vCPUs (AMD EPYC).", "PBEsol points that relax a cluster, with the search for lower states (first steps chosen on PET-MAD-S v1.6.0, corrected to them), in the DFT code (50 atoms): 367 s on 16 vCPUs (AMD EPYC 9R45).", "rev-vdW-DF2 points that relax a cluster, with the search for lower states (first steps chosen on PET-MAD-S v1.6.0, corrected to them), in the DFT code (50 atoms): 591 s on 16 vCPUs (Intel Xeon 6975P-C).", "HSE06+D3(BJ) single point of a cluster on its slab, with the search for lower states, in the DFT code, 3 runs (49 to 50 atoms): 2,179 to 3,424 s each on 32 vCPUs (AMD EPYC 9755, Intel Xeon).", "r²SCAN+rVV10 single points of a cluster lifted off its slab, with the search for lower states, in the DFT code, 2 runs (2 atoms): 120 to 250 s each on 8 vCPUs (Intel Xeon).", "PBEsol points that relax a cluster, with the search for lower states, in the DFT code, 2 runs (49 to 50 atoms): 615 to 759 s each on 16 vCPUs (AMD EPYC 9755, Intel Xeon).", "rev-vdW-DF2 points that relax a cluster, with the search for lower states, in the DFT code, 2 runs (49 to 50 atoms): 338 to 700 s each on 16 vCPUs (AMD EPYC, Intel Xeon).", "r²SCAN+rVV10 scan of a sheet's lattice constant in the DFT code (3 atoms): 21 s on 8 vCPUs (AMD EPYC).", "r²SCAN+rVV10 relaxation of a clean slab (48 atoms): 205 s on 16 vCPUs (AMD EPYC).", "test of whether clusters break a slab's bonds, on the learned potential PET-MAD-S v1.6.0 (52 atoms): 98 s on 4 vCPUs (AMD EPYC).", "test of whether clusters break a slab's bonds, on the learned potential PET-OMat-S v1.0.0 (52 atoms): 81 s on 4 vCPUs (AMD EPYC).", "drawing of a cluster's random starts, 14 runs (49 to 54 atoms): 1 to 3 s each on 4 vCPUs (AMD EPYC).", "PBEsol scan of a sheet's lattice constant in the DFT code (3 atoms): 13 s on 8 vCPUs (AMD EPYC).", "PBEsol relaxation of a clean slab, 2 runs (48 atoms): 14 to 170 s each on 16 vCPUs (AMD EPYC, Intel Xeon).", "rev-vdW-DF2 scan of a sheet's lattice constant in the DFT code (3 atoms): 20 s on 8 vCPUs (AMD EPYC).", "rev-vdW-DF2 relaxation of a clean slab, 2 runs (48 atoms): 17 to 191 s each on 16 vCPUs (AMD EPYC, Intel Xeon).", "r²SCAN+rVV10 single point of a clean slab, with the search for lower states, in the DFT code (48 atoms): 186 s on 16 vCPUs (AMD EPYC).", "r²SCAN+rVV10 states of a free atom in the DFT code (1 atoms): 34 s on 8 vCPUs (AMD EPYC).", "r²SCAN+rVV10 relaxation of a bulk metal in the DFT code (1 atoms): 11 s on 8 vCPUs (AMD EPYC).", "r²SCAN+rVV10 single point of a clean slab, for its band edges, in the DFT code (48 atoms): 9 s on one H200.", "PBEsol single point of a clean slab, with the search for lower states, in the DFT code (48 atoms): 60 s on 16 vCPUs (AMD EPYC).", "PBEsol states of a free atom in the DFT code (1 atoms): 10 s on 8 vCPUs (AMD EPYC).", "PBEsol relaxation of a bulk metal in the DFT code (1 atoms): 7 s on 8 vCPUs (AMD EPYC).", "rev-vdW-DF2 single point of a clean slab, with the search for lower states, in the DFT code (48 atoms): 66 s on 16 vCPUs (AMD EPYC).", "rev-vdW-DF2 states of a free atom in the DFT code (1 atoms): 18 s on 8 vCPUs (AMD EPYC).", "rev-vdW-DF2 relaxation of a bulk metal in the DFT code (1 atoms): 7 s on 8 vCPUs (AMD EPYC).", "HSE06+D3(BJ) single point of a clean slab, with the search for lower states, in the DFT code (48 atoms): 43 s on one H200.", "HSE06+D3(BJ) states of a free atom in the DFT code (1 atoms): 21 s on 8 vCPUs (AMD EPYC).", "HSE06+D3(BJ) single point of a clean slab, for its band edges, in the DFT code (48 atoms): 16 s on one H200."]}